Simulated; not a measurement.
{"formula": "Ni2AsSe2", "space_group": "P6_3/mmc", "property": "plasma frequency and Fermi velocity", "method": {"name": "r²SCAN+rVV10", "program": "The DFT code and BoltzTraP2 26.3.1", "known_error": "In our tests on 28 metals, its plasma frequencies missed the measured ones by 13% in the median and were mostly too high, most of all in the magnets Fe and FeSn, at 1.7 and 2.6 times the measured."}, "notes": ["BoltzTraP2 interpolated the bands from 280 irreducible k-points. The sums over the Fermi surface are at 300 K, without spin–orbit coupling. The plasma frequency is Drude's, unscreened. All electrons are taken to have one mean free path λ, which isn't calculated. Correlations that make electrons heavier are left out."], "values": {"plasma_frequency_eV": 3.37, "rms_fermi_velocity_1e5_m_per_s": 4.09, "resistivity_times_mean_free_path_1e-16_ohm_m2": 18.9, "lowest_plasma_frequency_eV": 2.74, "highest_plasma_frequency_eV": 3.64, "resistivity_times_mean_free_path_along_best_axis_1e-16_ohm_m2": 16.1, "resistivity_times_mean_free_path_along_worst_axis_1e-16_ohm_m2": 29.0}, "structure": {"cell": {"a": 3.594, "c": 14.903}, "sites": [["Ni", "4e", 0, 0, 0.1655], ["As", "2c", "1/3", "2/3", 0.25], ["Se", "4f", "1/3", "2/3", 0.5896]], "relaxed_in": "r²SCAN+rVV10", "starting_structure": "a guess, made by putting other elements into a structure that a learned potential had relaxed, and scaling its cell"}, "ground_state": {"method": "r²SCAN+rVV10", "program": "dft", "energy_above_hull_meV_per_atom": 11, "magnetic_order": "none"}, "notes_on_the_results": {"notes": ["The plasma frequency is 3.64 eV in the ab plane and 2.74 along c, with a root mean square of 3.37. On their own k-mesh, these sums have 0.43 states per eV and atom at the Fermi level.", "The resistivity times λ is 16.1 × 10⁻¹⁶ Ω m² in the ab plane and 29.0 along c, with a harmonic mean of 18.9."]}, "run_times": {"this_property": ["r²SCAN+rVV10 single point with band energies, 5 runs (10 atoms, 363 k-points): from 7 s (bands at 63 k-points) to 22 s (bands at 320 k-points) on 16 vCPUs (AMD EPYC), summing to 68 s.", "BoltzTraP2, band interpolation and Boltzmann transport, 3 runs (10 atoms, 11 bands): from 4 s (63 irreducible k-points) to 7 s (280 irreducible k-points) on 4 vCPUs (AMD EPYC), summing to 15 s.", "Together these used 19 vCPU-minutes."]}}